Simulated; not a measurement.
{"series": "Reactions of Ir(EtCp)(chd) in the gas: abstraction at C–H", "what_changes": "the other molecule", "about": "These values are gathered from the members' own records, and the series may have further members that aren't given here. A pair of members is compared in the methods that have both. The methods disagree on it if two put it in opposite orders, each by more than any stated margin, and it's otherwise too close to tell if one is within that margin. Signs are counted likewise. A percentage is null where the mean size is within the margin. Agreement between methods doesn't show that they're right.", "quantities": [{"quantity": "the reaction's enthalpy at 298 K, in kJ/mol", "methods_and_checks": ["Single points in def2-TZVPD in PySCF, on ωB97X-D3(BJ) structures (or in a few cases ωB97X-V's) that the learned potential OrbMol-v2 proposed, with harmonic thermal terms. Each is one reaction of free molecules in the gas, which was listed by rule, and the pair may react faster in another way. Against measurements on small molecules, ωB97M-V missed three of our five marks. Its reaction enthalpies are off by 7 kJ/mol on average (8%) in 27 cases with no transition metal, which passed, and by 20 (24%) in 14 with one, which missed. Its 16 rates of abstraction are off threefold on average, which passed. Its 12 other rates are off twentyfold, and their changes between like cases by 106%, which missed. The worst are its only two of transition metals: Ti(NMe2)4 with NH3 is ten million times too slow, for no known reason, and Fe(CO)4 with H2, which changes spin, 20,000 times too fast. Its 20 activation energies are off by 7 kJ/mol (42%), which missed. In that order CCSD(T), which lacks that Ti case, is off by 6%, 16%, elevenfold, eightfold and 21%. Four more cases have no calculated rate. Nearly all the rates are of silanes and germanes, and none is of Mo, W, Ru, Rh or Ir, nor of an exchange between centres, a silylation, an addition to an oxo or a transfer of O."], "members": [{"member": "Ir(EtCp)(chd) + CH3 → Ir(cyclo[C(CH2CH2)CHCHCHCH])(chd) + CH4 (EtCp is ethylcyclopentadienyl, C7H9) (chd is 1,3-cyclohexadiene, C6H8)", "ωB97M-V": -15.9, "PW6B95-D3(BJ)": -19.1, "PBE0-D3(BJ)": -17.9, "r²SCAN-D4": -18.2}, {"member": "Ir(EtCp)(chd) + CH3 → Ir(cyclo[C(CHCH3)CHCHCHCH])(chd) + CH4 (EtCp is ethylcyclopentadienyl, C7H9) (chd is 1,3-cyclohexadiene, C6H8)", "ωB97M-V": -59.9, "PW6B95-D3(BJ)": -71.9, "PBE0-D3(BJ)": -67.4, "r²SCAN-D4": -70.7}, {"member": "Ir(EtCp)(chd) + CH3 → Ir(cyclo[CH2CHCHCHCHCH])(EtCp) + CH4 (EtCp is ethylcyclopentadienyl, C7H9) (chd is 1,3-cyclohexadiene, C6H8)", "ωB97M-V": -61.7, "PW6B95-D3(BJ)": -72.4, "PBE0-D3(BJ)": -65.1, "r²SCAN-D4": -66.8}, {"member": "Ir(EtCp)(chd) + H → Ir(cyclo[C(CH2CH2)CHCHCHCH])(chd) + H2 (EtCp is ethylcyclopentadienyl, C7H9) (chd is 1,3-cyclohexadiene, C6H8)", "ωB97M-V": -8.3, "PW6B95-D3(BJ)": -10.9, "PBE0-D3(BJ)": -6.8, "r²SCAN-D4": -27.0}, {"member": "Ir(EtCp)(chd) + H → Ir(cyclo[C(CHCH3)CHCHCHCH])(chd) + H2 (EtCp is ethylcyclopentadienyl, C7H9) (chd is 1,3-cyclohexadiene, C6H8)", "ωB97M-V": -52.3, "PW6B95-D3(BJ)": -63.7, "PBE0-D3(BJ)": -56.3, "r²SCAN-D4": -79.5}, {"member": "Ir(EtCp)(chd) + H → Ir(cyclo[CH2CHCHCHCHCH])(EtCp) + H2 (EtCp is ethylcyclopentadienyl, C7H9) (chd is 1,3-cyclohexadiene, C6H8)", "ωB97M-V": -54.1, "PW6B95-D3(BJ)": -64.2, "PBE0-D3(BJ)": -54.0, "r²SCAN-D4": -75.7}, {"member": "Ir(EtCp)(chd) + OH → Ir(cyclo[C(CH2CH2)CHCHCHCH])(chd) + H2O (EtCp is ethylcyclopentadienyl, C7H9) (chd is 1,3-cyclohexadiene, C6H8)", "ωB97M-V": -66.7, "PW6B95-D3(BJ)": -66.3, "PBE0-D3(BJ)": -69.7, "r²SCAN-D4": -76.6}, {"member": "Ir(EtCp)(chd) + OH → Ir(cyclo[C(CHCH3)CHCHCHCH])(chd) + H2O (EtCp is ethylcyclopentadienyl, C7H9) (chd is 1,3-cyclohexadiene, C6H8)", "note": "Its own record has doubts.", "ωB97M-V": -110.8, "PW6B95-D3(BJ)": -119.1, "PBE0-D3(BJ)": -119.1, "r²SCAN-D4": -129.1}, {"member": "Ir(EtCp)(chd) + OH → Ir(cyclo[CH2CHCHCHCHCH])(EtCp) + H2O (EtCp is ethylcyclopentadienyl, C7H9) (chd is 1,3-cyclohexadiene, C6H8)", "note": "Its own record has doubts.", "ωB97M-V": -112.6, "PW6B95-D3(BJ)": -119.6, "PBE0-D3(BJ)": -116.8, "r²SCAN-D4": -125.3}], "agreement": {"margin": 4.0, "all methods": {"on_each_member's_sign": {"agree": 9, "disagree": 0}, "on_each_pair's_order": {"agree": 24, "disagree": 7, "too_close_to_tell": 5}}, "PW6B95-D3(BJ) against ωB97M-V": {"on_each_member's_sign": {"agree": 9, "disagree": 0}, "on_each_pair's_order": {"agree": 29, "disagree": 2, "too_close_to_tell": 5}, "mean_difference": -7.21, "mean_absolute_difference_as_percent_of_the_mean_size": 12.1, "mean_absolute_difference_in_changes_between_members_as_percent_of_their_mean_size": 12.7}, "PBE0-D3(BJ) against ωB97M-V": {"on_each_member's_sign": {"agree": 9, "disagree": 0}, "on_each_pair's_order": {"agree": 32, "disagree": 0, "too_close_to_tell": 4}, "mean_difference": -3.42, "mean_absolute_difference_as_percent_of_the_mean_size": 6.3, "mean_absolute_difference_in_changes_between_members_as_percent_of_their_mean_size": 9.1}, "r²SCAN-D4 against ωB97M-V": {"on_each_member's_sign": {"agree": 9, "disagree": 0}, "on_each_pair's_order": {"agree": 26, "disagree": 5, "too_close_to_tell": 5}, "mean_difference": -14.1, "mean_absolute_difference_as_percent_of_the_mean_size": 23.3, "mean_absolute_difference_in_changes_between_members_as_percent_of_their_mean_size": 23.6}}}, {"quantity": "the enthalpy of the fastest path's highest saddle over the free reactants at 298 K, in kJ/mol", "methods_and_checks": ["Single points in def2-TZVPD in PySCF, on ωB97X-D3(BJ) structures (or in a few cases ωB97X-V's) that the learned potential OrbMol-v2 proposed, with harmonic thermal terms. Each is one reaction of free molecules in the gas, which was listed by rule, and the pair may react faster in another way. Against measurements on small molecules, ωB97M-V missed three of our five marks. Its reaction enthalpies are off by 7 kJ/mol on average (8%) in 27 cases with no transition metal, which passed, and by 20 (24%) in 14 with one, which missed. Its 16 rates of abstraction are off threefold on average, which passed. Its 12 other rates are off twentyfold, and their changes between like cases by 106%, which missed. The worst are its only two of transition metals: Ti(NMe2)4 with NH3 is ten million times too slow, for no known reason, and Fe(CO)4 with H2, which changes spin, 20,000 times too fast. Its 20 activation energies are off by 7 kJ/mol (42%), which missed. In that order CCSD(T), which lacks that Ti case, is off by 6%, 16%, elevenfold, eightfold and 21%. Four more cases have no calculated rate. Nearly all the rates are of silanes and germanes, and none is of Mo, W, Ru, Rh or Ir, nor of an exchange between centres, a silylation, an addition to an oxo or a transfer of O."], "members": [{"member": "Ir(EtCp)(chd) + CH3 → Ir(cyclo[C(CH2CH2)CHCHCHCH])(chd) + CH4 (EtCp is ethylcyclopentadienyl, C7H9) (chd is 1,3-cyclohexadiene, C6H8)", "ωB97M-V": 56.2, "PW6B95-D3(BJ)": 45.2, "PBE0-D3(BJ)": 42.6, "r²SCAN-D4": 43.4}, {"member": "Ir(EtCp)(chd) + CH3 → Ir(cyclo[C(CHCH3)CHCHCHCH])(chd) + CH4 (EtCp is ethylcyclopentadienyl, C7H9) (chd is 1,3-cyclohexadiene, C6H8)", "ωB97M-V": 39.0, "PW6B95-D3(BJ)": 27.3, "PBE0-D3(BJ)": 22.6, "r²SCAN-D4": 21.0}, {"member": "Ir(EtCp)(chd) + CH3 → Ir(cyclo[CH2CHCHCHCHCH])(EtCp) + CH4 (EtCp is ethylcyclopentadienyl, C7H9) (chd is 1,3-cyclohexadiene, C6H8)", "ωB97M-V": 33.6, "PW6B95-D3(BJ)": 22.2, "PBE0-D3(BJ)": 18.8, "r²SCAN-D4": 18.0}, {"member": "Ir(EtCp)(chd) + H → Ir(cyclo[C(CH2CH2)CHCHCHCH])(chd) + H2 (EtCp is ethylcyclopentadienyl, C7H9) (chd is 1,3-cyclohexadiene, C6H8)", "ωB97M-V": 39.2, "PW6B95-D3(BJ)": 31.0, "PBE0-D3(BJ)": 26.1, "r²SCAN-D4": 9.7}, {"member": "Ir(EtCp)(chd) + H → Ir(cyclo[C(CHCH3)CHCHCHCH])(chd) + H2 (EtCp is ethylcyclopentadienyl, C7H9) (chd is 1,3-cyclohexadiene, C6H8)", "ωB97M-V": 23.6, "PW6B95-D3(BJ)": 13.1, "PBE0-D3(BJ)": 7.9, "r²SCAN-D4": -10.3}, {"member": "Ir(EtCp)(chd) + H → Ir(cyclo[CH2CHCHCHCHCH])(EtCp) + H2 (EtCp is ethylcyclopentadienyl, C7H9) (chd is 1,3-cyclohexadiene, C6H8)", "ωB97M-V": 16.3, "PW6B95-D3(BJ)": 6.2, "PBE0-D3(BJ)": 1.8, "r²SCAN-D4": -14.7}, {"member": "Ir(EtCp)(chd) + OH → Ir(cyclo[C(CH2CH2)CHCHCHCH])(chd) + H2O (EtCp is ethylcyclopentadienyl, C7H9) (chd is 1,3-cyclohexadiene, C6H8)", "ωB97M-V": -7.5, "PW6B95-D3(BJ)": -17.3, "PBE0-D3(BJ)": -21.8, "r²SCAN-D4": -34.9}, {"member": "Ir(EtCp)(chd) + OH → Ir(cyclo[C(CHCH3)CHCHCHCH])(chd) + H2O (EtCp is ethylcyclopentadienyl, C7H9) (chd is 1,3-cyclohexadiene, C6H8)", "note": "Its own record has doubts.", "ωB97M-V": -14.7, "PW6B95-D3(BJ)": -25.7, "PBE0-D3(BJ)": -30.0, "r²SCAN-D4": -45.8}, {"member": "Ir(EtCp)(chd) + OH → Ir(cyclo[CH2CHCHCHCHCH])(EtCp) + H2O (EtCp is ethylcyclopentadienyl, C7H9) (chd is 1,3-cyclohexadiene, C6H8)", "note": "Its own record has doubts.", "ωB97M-V": -29.3, "PW6B95-D3(BJ)": -34.4, "PBE0-D3(BJ)": -43.3, "r²SCAN-D4": -69.4}], "agreement": {"margin": 4.0, "all methods": {"on_each_member's_sign": {"agree": 7, "disagree": 2}, "on_each_pair's_order": {"agree": 33, "disagree": 1, "too_close_to_tell": 2}}, "PW6B95-D3(BJ) against ωB97M-V": {"on_each_member's_sign": {"agree": 9, "disagree": 0}, "on_each_pair's_order": {"agree": 35, "disagree": 0, "too_close_to_tell": 1}, "mean_difference": -9.87, "mean_absolute_difference_as_percent_of_the_mean_size": 34.2, "mean_absolute_difference_in_changes_between_members_as_percent_of_their_mean_size": 6.4}, "PBE0-D3(BJ) against ωB97M-V": {"on_each_member's_sign": {"agree": 8, "disagree": 0, "too_close_to_tell": 1}, "on_each_pair's_order": {"agree": 34, "disagree": 0, "too_close_to_tell": 2}, "mean_difference": -14.6, "mean_absolute_difference_as_percent_of_the_mean_size": 50.8, "mean_absolute_difference_in_changes_between_members_as_percent_of_their_mean_size": 3.7}, "r²SCAN-D4 against ωB97M-V": {"on_each_member's_sign": {"agree": 7, "disagree": 2}, "on_each_pair's_order": {"agree": 33, "disagree": 1, "too_close_to_tell": 2}, "mean_difference": -26.6, "mean_absolute_difference_as_percent_of_the_mean_size": 92.3, "mean_absolute_difference_in_changes_between_members_as_percent_of_their_mean_size": 31.6}}}]}